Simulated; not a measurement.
{"formula": "LiGd(CO3)2", "space_group": "C2/c", "property": "magnetic ground state among collinear orders", "method": {"name": "r²SCAN", "program": "dft", "known_error": "On compounds whose moments are Gd's in our tests, it told rightly whether a magnet has a net moment or is an antiferromagnet in 74 of 88, and gave a net moment to 14 of the 68 antiferromagnets. Its competing phases and elements may have used any of our builds. Put on one zero, their energies agreed within 0.13 meV per atom in nine of ten, but about one magnetic run in fifty ended in another state."}, "notes": ["The moments are spins alone, and a site's is that within a sphere whose radius is about 0.4 of its atom's shortest bond.", "The gap in r²SCAN is typically 20 to 30% too narrow, by our tests."], "caution": "Some of these results are doubtful; see the notes after them.", "structure": {"cell": {"a": 9.823, "b": 7.668, "c": 6.73, "beta": 124.21}, "sites": [["Li", "4e", 0, 0.2463, 0.25], ["Gd", "4e", 0, 0.8049, 0.25], ["C", "8f", 0.2297, 0.4476, 0.6298], ["O", "8f", 0.1192, 0.3317, 0.5616], ["O", "8f", 0.1196, 0.0779, 0.1908], ["O", "8f", 0.2004, 0.4067, 0.0203]], "relaxed_in": "r²SCAN", "starting_structure": "a guess, made by putting other elements into another crystal's structure, and relaxing or resizing it with learned potentials"}, "values": {"magnetic_order": "ferromagnetic", "kind_of_order_is_decided_in_this_method": false, "net_moment_μB_per_formula_unit": 7.0, "magnetisation_T": 0.78, "site_moments_μB": {"Gd": 6.9}, "list_of_orders": [{"order": "parallel spins", "energy_meV_per_magnetic_atom": 0}, {"order": "spins opposed in half of the Gd–Gd pairs at 4.19 Å, none at 4.50 Å and half at 6.23 Å", "energy_meV_per_magnetic_atom": 0.1}, {"order": "spins opposed in none of the Gd–Gd pairs at 4.19 Å, half at 4.50 Å and half at 6.23 Å", "energy_meV_per_magnetic_atom": 0.1}, {"order": "spins opposed in all of the Gd–Gd pairs at 4.19 Å, none at 4.50 Å and all at 6.23 Å", "energy_meV_per_magnetic_atom": 0.1}]}, "ground_state": {"method": "r²SCAN", "program": "dft", "energy_above_hull_meV_per_atom": 0}, "notes_on_the_results": {"notes": ["By their coarse meshes of k-points, the list's energies can be several meV off.", "The lowest orders that were compared lie within 1 meV per magnetic atom of each other, so in this method the crystal would order only below about 10 K, if at all, unless other pairs of spins couple more strongly.", "The magnetic order is undecided, since the lowest states are too close to rank with confidence. One of them has opposed spins and no net moment, and the values are for another.", "This is the lowest state found from ten collinear starts. The list's distances and energies, per Gd, are from rougher runs with fewer k-points, on the structure relaxed from parallel spins. With the full k-points, and relaxed only where that promised a gain, the best other state lies 0.1 meV per Gd higher. The gap depends on the order: in r²SCAN and on the same k-points, another state, with opposed spins and no net moment, has a gap that is 0.10 eV wider. The list leaves out further states, from +0.2 up."]}}